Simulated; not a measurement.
{"series": "Light impurities in Nb₄N₃, at N vacancies", "what_changes": "the guest", "about": "These values are gathered from the members' own records, and the series may have further members that aren't given here. A pair of members is compared in the methods that have both. The methods disagree on it if two put it in opposite orders, each by more than any stated margin, and it's otherwise too close to tell if one is within that margin. Signs are counted likewise. A percentage is null where the mean size is within the margin. Agreement between methods doesn't show that they're right.", "quantities": [{"quantity": "the static solution energy from the guest's element, with the removed atom going to its own pure element, in eV", "methods_and_checks": ["Calculated in VASP, in an ideal crystal, at r²SCAN's structures, which began from learned potentials' searches. The other methods are single points. We found no sound measurement for this sort of guest and host, so these values are unchecked."], "members": [{"member": "H", "note": "The guest's element is taken as H₂ gas. N has 2 kinds of site, and its lowest vacancy found is on the Wyckoff site 4d with or without the guest. The guest is hardly bound, or repelled, at the places tried near that vacancy, and one further off may bind it more.", "r²SCAN": 1.96, "r²SCAN+rVV10": 2.09, "PBEsol": 1.93, "RPBE": 1.48}, {"member": "B", "note": "The guest's element is taken as α-rhombohedral B. N has 2 kinds of site, and its lowest vacancy found is on the Wyckoff site 4d alone, and on the site 2a with the guest, so the binding energy includes that move. The guest is hardly bound, or repelled, at the places tried near that vacancy, and one further off may bind it more.", "r²SCAN": 1.73, "r²SCAN+rVV10": 1.9, "PBEsol": 1.78, "RPBE": 1.0}, {"member": "C", "note": "The guest's element is taken as diamond, which is not its standard state. N has 2 kinds of site, and its lowest vacancy found is on the Wyckoff site 4d alone, and on the site 2a with the guest, so the binding energy includes that move.", "r²SCAN": 1.16, "r²SCAN+rVV10": 1.31, "PBEsol": 1.2, "RPBE": 0.5}, {"member": "O", "note": "The guest's element is taken as O₂ gas. This crystal has empty places, and in the lowest interstitial at least one of its atoms has left its own site, which may take a high barrier. By the quicker settings, the guest in the undisturbed crystal lies about 0.1 eV higher, and would have a higher solution energy, a stronger binding to vacancies and perhaps a lower barrier, by up to that much. N has 2 kinds of site, and its lowest vacancy found is on the Wyckoff site 4d with or without the guest. Its own record lists a doubt.", "r²SCAN": -1.32, "r²SCAN+rVV10": -1.29, "PBEsol": -1.25, "RPBE": -1.29}, {"member": "F", "note": "The guest's element is taken as F₂ gas. This crystal has empty places, and in the lowest interstitial at least one of its atoms has left its own site, which may take a high barrier. N has 2 kinds of site, and its lowest vacancy found is on the Wyckoff site 4d with or without the guest. Its own record lists a doubt.", "r²SCAN": 0.35, "r²SCAN+rVV10": 0.46, "PBEsol": 0.62, "RPBE": 0.25}, {"member": "Cl", "note": "The guest's element is taken as Cl₂ gas. N has 2 kinds of site, and its lowest vacancy found is on the Wyckoff site 4d alone, and on the site 2a with the guest, so the binding energy includes that move.", "r²SCAN": 4.13, "r²SCAN+rVV10": 4.13, "PBEsol": 4.19, "RPBE": 4.02}], "agreement": {"margin": 0.03, "all methods": {"on_each_member's_sign": {"agree": 6, "disagree": 0}, "on_each_pair's_order": {"agree": 15, "disagree": 0}}, "r²SCAN+rVV10 against r²SCAN": {"on_each_member's_sign": {"agree": 6, "disagree": 0}, "on_each_pair's_order": {"agree": 15, "disagree": 0}, "mean_difference": 0.0983, "mean_absolute_difference_as_percent_of_the_mean_size": 5.5, "mean_absolute_difference_in_changes_between_members_as_percent_of_their_mean_size": 3.8}, "PBEsol against r²SCAN": {"on_each_member's_sign": {"agree": 6, "disagree": 0}, "on_each_pair's_order": {"agree": 15, "disagree": 0}, "mean_difference": 0.0767, "mean_absolute_difference_as_percent_of_the_mean_size": 4.9, "mean_absolute_difference_in_changes_between_members_as_percent_of_their_mean_size": 4.9}, "RPBE against r²SCAN": {"on_each_member's_sign": {"agree": 6, "disagree": 0}, "on_each_pair's_order": {"agree": 15, "disagree": 0}, "mean_difference": -0.342, "mean_absolute_difference_as_percent_of_the_mean_size": 19.8, "mean_absolute_difference_in_changes_between_members_as_percent_of_their_mean_size": 17.9}}}, {"quantity": "the static binding energy of an interstitial guest to the vacancy, positive where they attract, in eV", "methods_and_checks": ["Calculated in VASP, in an ideal crystal, at r²SCAN's structures, which began from learned potentials' searches. The other methods are single points. We found no sound measurement for this sort of guest and host, so these values are unchecked."], "members": [{"member": "H", "note": "N has 2 kinds of site, and its lowest vacancy found is on the Wyckoff site 4d with or without the guest. The guest is hardly bound, or repelled, at the places tried near that vacancy, and one further off may bind it more.", "r²SCAN": 0.04, "r²SCAN+rVV10": 0.03, "PBEsol": -0.24, "RPBE": -0.12}, {"member": "B", "note": "N has 2 kinds of site, and its lowest vacancy found is on the Wyckoff site 4d alone, and on the site 2a with the guest, so the binding energy includes that move. The guest is hardly bound, or repelled, at the places tried near that vacancy, and one further off may bind it more.", "r²SCAN": 0.01, "r²SCAN+rVV10": -0.01, "PBEsol": -0.17, "RPBE": -0.05}, {"member": "C", "note": "N has 2 kinds of site, and its lowest vacancy found is on the Wyckoff site 4d alone, and on the site 2a with the guest, so the binding energy includes that move.", "r²SCAN": 0.63, "r²SCAN+rVV10": 0.62, "PBEsol": 0.52, "RPBE": 0.56}, {"member": "O", "note": "This crystal has empty places, and in the lowest interstitial at least one of its atoms has left its own site, which may take a high barrier. By the quicker settings, the guest in the undisturbed crystal lies about 0.1 eV higher, and would have a higher solution energy, a stronger binding to vacancies and perhaps a lower barrier, by up to that much. N has 2 kinds of site, and its lowest vacancy found is on the Wyckoff site 4d with or without the guest. Its own record lists a doubt.", "r²SCAN": 1.13, "r²SCAN+rVV10": 1.15, "PBEsol": 1.16, "RPBE": 1.06}, {"member": "F", "note": "This crystal has empty places, and in the lowest interstitial at least one of its atoms has left its own site, which may take a high barrier. N has 2 kinds of site, and its lowest vacancy found is on the Wyckoff site 4d with or without the guest. Its own record lists a doubt.", "r²SCAN": 0.96, "r²SCAN+rVV10": 0.98, "PBEsol": 0.97, "RPBE": 0.85}, {"member": "Cl", "note": "N has 2 kinds of site, and its lowest vacancy found is on the Wyckoff site 4d alone, and on the site 2a with the guest, so the binding energy includes that move.", "r²SCAN": 0.83, "r²SCAN+rVV10": 0.85, "PBEsol": 0.91, "RPBE": 0.83}], "agreement": {"margin": 0.03, "all methods": {"on_each_member's_sign": {"agree": 4, "disagree": 1, "too_close_to_tell": 1}, "on_each_pair's_order": {"agree": 13, "disagree": 1, "too_close_to_tell": 1}}, "r²SCAN+rVV10 against r²SCAN": {"on_each_member's_sign": {"agree": 4, "disagree": 0, "too_close_to_tell": 2}, "on_each_pair's_order": {"agree": 14, "disagree": 0, "too_close_to_tell": 1}, "mean_difference": 0.00333, "mean_absolute_difference_as_percent_of_the_mean_size": 2.8, "mean_absolute_difference_in_changes_between_members_as_percent_of_their_mean_size": 3.7}, "PBEsol against r²SCAN": {"on_each_member's_sign": {"agree": 4, "disagree": 1, "too_close_to_tell": 1}, "on_each_pair's_order": {"agree": 14, "disagree": 0, "too_close_to_tell": 1}, "mean_difference": -0.075, "mean_absolute_difference_as_percent_of_the_mean_size": 19.2, "mean_absolute_difference_in_changes_between_members_as_percent_of_their_mean_size": 29.8}, "RPBE against r²SCAN": {"on_each_member's_sign": {"agree": 4, "disagree": 1, "too_close_to_tell": 1}, "on_each_pair's_order": {"agree": 13, "disagree": 0, "too_close_to_tell": 2}, "mean_difference": -0.0783, "mean_absolute_difference_as_percent_of_the_mean_size": 13.1, "mean_absolute_difference_in_changes_between_members_as_percent_of_their_mean_size": 11.1}}}]}